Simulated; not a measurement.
{"formula": "RaCoCm2S5", "space_group": "I4/mcm", "property": "effective masses", "method": {"name": "r²SCAN without spin–orbit coupling or phonons, as the bare bands' conductivity masses, averaged over each edge's carriers at 300 K", "program": "The DFT code and BoltzTraP2 26.3.1", "known_error": "We have no test on magnets or on f bands, whose masses depend strongly on the functional."}, "notes": ["A carrier's mass is the harmonic mean over directions.", "The distance to the next band is the least at one k-point, among the states within 0.1 eV of the edge.", "The moments are held in their order, which a real crystal may have lost at 300 K. Another order, even of nearly the same energy, can halve or double a heavy mass.", "In reality an actinide's 5f bands are much changed by spin–orbit coupling and by correlation, which are left out, so the figures for any edge that is made of them are only a rough guide.", "The remaining notes are on the crystal's structure and ground state.", "Nearly all the compounds of Cm and Ra from which the hull is built are copies of like elements' compounds, so a missing competing phase is likelier than usual.", "r²SCAN can choose the wrong magnetic order, or give one to a crystal that really has none."], "caution": "Some of these results are doubtful; see the notes after them.", "values": {"electron_mass_mₑ": 1.1, "electron_masses_by_direction_mₑ": {"in the ab plane": 2.1, "along c": 0.54}, "electron_density_of_states_mass_mₑ": 1.2, "effective_density_of_conduction_states_at_300_K_per_cm3": 3.2e+19, "distance_to_the_next_conduction_band_of_its_spin_eV": 0.47, "hole_mass_mₑ": 0.85, "hole_masses_by_direction_mₑ": {"in the ab plane": 0.72, "along c": 1.3}, "hole_density_of_states_mass_mₑ": 0.82, "effective_density_of_valence_states_at_300_K_per_cm3": 1.9e+19, "distance_to_the_next_valence_band_of_its_spin_eV": 0.15}, "structure": {"cell": {"a": 7.821, "c": 13.601}, "sites": [["Ra", "4a", 0, 0, 0.25], ["Co", "4b", 0, 0.5, 0.25], ["Cm", "8h", 0.1632, 0.6632, 0], ["S", "4c", 0, 0, 0], ["S", "16l", 0.1449, 0.6449, 0.3675]], "relaxed_in": "r²SCAN", "starting_structure": "a guess, made by putting other elements into another crystal's structure, with its cell estimated from like compounds, by learned potentials and a fit to DFT's volumes"}, "ground_state": {"method": "r²SCAN", "program": "dft", "energy_above_hull_meV_per_atom": 12, "magnetic_order": "antiferromagnetic"}, "notes_on_the_results": {"notes": ["The gap of these bands, 0.70 eV, is well under HSE06's, 1.93, so their edges may be other states than the real ones, or have other shapes.", "The magnetic cell is twice as large as the crystal's primitive cell. That folds the bands, so the next band can be the same one, brought from another wavevector.", "The remaining notes are on the crystal's structure and ground state.", "The ground state's band edges weren't searched for again with spin–orbit coupling, so its gap with that may be too wide.", "Without a U, the gap in r²SCAN of a compound with moments on an open d shell can be several times too narrow."]}, "run_times": {"this_property": ["r²SCAN single point with band energies, 9 runs (36 atoms, 75 k-points, spin-polarised): from 97 s (bands at 15 k-points) to 8.2 min (bands at 160 k-points) on 16 vCPUs (Intel Xeon), summing to 48 min.", "BoltzTraP2, band interpolation and Boltzmann transport (36 atoms, 14 bands, 325 irreducible k-points): 6 s on 4 vCPUs (AMD EPYC).", "Together these used 13 vCPU-hours."]}}